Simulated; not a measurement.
{"series": "Selective deposition: Hf(NMe₂)₄ [tetrakis(dimethylamido)hafnium] on a layer of each inhibitor on amorphous WO₃ with 4.1 OH per nm² (a model of tungsten's native oxide)", "what_changes": "the inhibitor", "about": "These values are gathered from the members' own records, and the series may have further members that aren't given here. A pair of members is compared in the methods that have both. The methods disagree on it if two put it in opposite orders, each by more than any stated margin, and it's otherwise too close to tell if one is within that margin. Signs are counted likewise. A percentage is null where the mean size is within the margin. Agreement between methods doesn't show that they're right.", "quantities": [{"quantity": "the whole precursor's adsorption energy on the full layer, in eV", "methods_and_checks": ["Plane-wave PAW DFT on slabs in the DFT code. Learned potentials proposed the structures, r²SCAN+rVV10 converged them, and any other method is a single point on those. Energies have no zero-point terms. Each member has the fastest of its searched reactions, by transition-state theory at 250 °C and 10 Pa, so the sort can change along the series. A product can fall back until its by-product leaves, or until a further step uses it up, which is assumed to take a second. An H atom that splits off an arriving molecule on a metal is assumed not to return. The layer is one packing in a small periodic cell, on an ideal slab, and a missing molecule repeats in every cell. A real layer has a range of gaps, and boundaries and dirt, and can spread aside to make room. A co-reactant can also change it, as by hydrolysing a silane's remaining ligands. So these numbers don't say whether a real film grows. No barrier in a layer has been checked against a measurement. Forty cases on layers were searched again, from another seed and with twice the effort. In r²SCAN+rVV10, 76 bound states moved by 0.06 eV on average (5% of the binding), and three were lower by 0.2 to 0.9 eV. 126 reactions' tops moved by 0.15 eV (13% of their mean distance from the gas's level): 12 were lower by 0.2 to 1.3 eV, and 14 higher by 0.2 to 1.0. So the fastest rate at 250 °C moved over a hundredfold on 17 of 75 faces. Both searches share their potentials and their rules for sites, and can miss the same path. These are calculated steps on ideal slabs, and no forecast of whether or where a film grows, even where the methods agree. A rule that we built on such steps called 22 of 50 published cases of selective deposition rightly (44%), where always saying “no selectivity” gets 25."], "members": [{"member": "AcOH [acetic acid]", "r²SCAN+rVV10": -1.69, "rev-vdW-DF2": -1.37, "optB88-vdW": -1.88, "HSE06-D3(BJ)": -1.32}, {"member": "BuPO₃H₂ [butylphosphonic acid]", "r²SCAN+rVV10": -1.5, "rev-vdW-DF2": -1.3, "optB88-vdW": -1.73, "HSE06-D3(BJ)": -1.15}, {"member": "Si(nPr)(OMe)₃ [trimethoxy(propyl)silane]", "r²SCAN+rVV10": -0.65, "rev-vdW-DF2": -0.4, "optB88-vdW": -0.81, "HSE06-D3(BJ)": -0.62}]}, {"quantity": "the energy of the fastest reaction's top on the full layer, from the reactants, in eV"}, {"quantity": "the whole precursor's adsorption energy on the layer with one molecule missing, in eV", "methods_and_checks": ["Plane-wave PAW DFT on slabs in the DFT code. Learned potentials proposed the structures, r²SCAN+rVV10 converged them, and any other method is a single point on those. Energies have no zero-point terms. Each member has the fastest of its searched reactions, by transition-state theory at 250 °C and 10 Pa, so the sort can change along the series. A product can fall back until its by-product leaves, or until a further step uses it up, which is assumed to take a second. An H atom that splits off an arriving molecule on a metal is assumed not to return. The layer is one packing in a small periodic cell, on an ideal slab, and a missing molecule repeats in every cell. A real layer has a range of gaps, and boundaries and dirt, and can spread aside to make room. A co-reactant can also change it, as by hydrolysing a silane's remaining ligands. So these numbers don't say whether a real film grows. No barrier in a layer has been checked against a measurement. Forty cases on layers were searched again, from another seed and with twice the effort. In r²SCAN+rVV10, 76 bound states moved by 0.06 eV on average (5% of the binding), and three were lower by 0.2 to 0.9 eV. 126 reactions' tops moved by 0.15 eV (13% of their mean distance from the gas's level): 12 were lower by 0.2 to 1.3 eV, and 14 higher by 0.2 to 1.0. So the fastest rate at 250 °C moved over a hundredfold on 17 of 75 faces. Both searches share their potentials and their rules for sites, and can miss the same path. These are calculated steps on ideal slabs, and no forecast of whether or where a film grows, even where the methods agree. A rule that we built on such steps called 22 of 50 published cases of selective deposition rightly (44%), where always saying “no selectivity” gets 25."], "members": [{"member": "AcOH [acetic acid]", "r²SCAN+rVV10": -1.6, "rev-vdW-DF2": -1.27, "optB88-vdW": -1.7, "HSE06-D3(BJ)": -1.45}, {"member": "BuPO₃H₂ [butylphosphonic acid]", "r²SCAN+rVV10": -1.66, "rev-vdW-DF2": -1.33, "optB88-vdW": -1.76, "HSE06-D3(BJ)": -1.47}, {"member": "Si(nPr)(OMe)₃ [trimethoxy(propyl)silane]", "r²SCAN+rVV10": -1.08, "rev-vdW-DF2": -1.01, "optB88-vdW": -1.42, "HSE06-D3(BJ)": -1.13}]}, {"quantity": "the energy of the fastest reaction's top on the layer with one molecule missing, from the reactants, in eV"}]}